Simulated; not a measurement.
{"formula": "K2NaLuP2", "space_group": "Ibam", "property": "Bader charges", "method": {"name": "r²SCAN+rVV10, with Bader's analysis of the density", "program": "our DFT code", "known_error": "In our tests on over 100 crystals, our DFT code's and VASP's mean charges of an element differed by 0.01 e in the median, and by about 0.3 e at most, in perchlorates, where our DFT code's match a calculation with all the electrons."}, "notes": ["A Bader charge is not an oxidation state: in a salt it's usually smaller, and in an alloy it also counts how the atoms share the space.", "Our own script averages the atoms' charges, and gives any maximum of the density on a bond between two like atoms of a non-metal or metalloid to those atoms.", "The remaining notes are on the crystal's structure and ground state.", "The gap in r²SCAN+rVV10 is typically 20 to 30% too narrow, by our tests."], "structure": {"cell": {"a": 6.813, "b": 14.737, "c": 6.783}, "sites": [["K", "8j", 0.2081, 0.1827, 0], ["Na", "4a", 0, 0, 0.25], ["Lu", "4b", 0.5, 0, 0.25], ["P", "8j", 0.22, 0.4032, 0]], "relaxed_in": "r²SCAN+rVV10", "starting_structure": "a guess, made by putting other elements into another crystal's structure, and relaxing or resizing it with learned potentials"}, "values": {"mean_charges_e": {"K": 0.76, "Na": 0.79, "Lu": 1.66, "P": -1.98}, "mean_basin_volumes_Å3": {"K": 24.5, "Na": 9.9, "Lu": 16.9, "P": 47.2}}, "ground_state": {"method": "r²SCAN+rVV10", "program": "our DFT code", "energy_above_hull_meV_per_atom": 1, "magnetic_order": "none"}, "run_times": {"this_property": ["Our DFT code, r²SCAN+rVV10 single point with Bader charges (12 atoms, 128 k-points): 46 s on 4 vCPUs (Intel Xeon)."]}}